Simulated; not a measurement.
{"title": "Ordered monolayers of R–SH (R = pentafluorophenyl) on bare wurtzite ZnO(10-10)", "method": "Plane-wave PAW DFT in VASP 6.6.1, at 0 K with no vibrations. rev-vdW-DF2 relaxed the structures, and r²SCAN+rVV10, optB88-vdW and BEEF-vdW are single points on those. The three vdW-DFs use VASP's recommended PAW datasets at 500 eV, and r²SCAN+rVV10 harder ones at 600 eV. The single points have real-space projectors, a dipole correction and on a metal a finer mesh of k-points than the relaxations. Smearing is Gaussian, of 0.15 eV on a metal and otherwise 0.03, and energies are extrapolated to none. At each density, rigid molecules with extended chains were packed from random starts, the learned potential PET-MAD-S with D3 relaxed and varied the best of those, and DFT relaxed the lowest few. The free molecule is the lowest of up to four conformers, with its chain extended. A second search on the potential began from the lowest arrangements of the heads and their protons that it had found with ethyl tails.", "known_errors": "This kind of calculation missed our marks against measured monolayers, each of which was compared at its measured density, or else at the one with the lowest energy per molecule. For 33 layers the change of work function was off by 0.5 to 0.6 eV (69 to 87%, by the functional), mostly too negative, which is about as poor as guessing one value. Only 8 of those were measured from a clean face, and there rev-vdW-DF2 was off by 0.4 eV (56%). The tilts of 22 were off by 23° (109%), mostly too large. The thicknesses of 13 were off by 18%, and the densities of 18 by 19%, both mostly too small. The energies are unchecked. A second, harder search of 55 random layers found a packing over 0.1 eV lower for 3 of them, by up to 0.3 eV (16%). It moved their changes of work function, which depend strongly on the packing, by about 0.14 eV (12%) on average, and by up to 1.6 eV. Finer k-points moved 16 layers' energies by at most 0.02 eV (0.3% on average). The layer is a perfect crystal with at most three molecules in its cell, on a flat face. So small a cell can space the heads unevenly, which overstates a layer's crowding. A real layer has disordered chains, domains and pinholes, and may rebuild the face, as thiolates do on Cu, Ag and Au by binding adatoms. The search started from the stated form of the head, with acidic protons free to move, so another form may be lower. No barrier to forming the layer, or to its falling apart, was calculated. The energies leave out the entropy that a gas loses on binding, and any solvent, so they don't by themselves say which density forms. ", "face": {"name": "bare wurtzite ZnO(10-10)", "made": "The slab was cut from the bulk crystal, with 4 bilayers, of which the lowest 2 are held. Its back is bare and relaxed. It keeps the lattice constants of r²SCAN+rVV10, and was relaxed again in each layer's own cell."}, "molecule": {"formula": "C₆HF₅S", "smiles": "Sc1c(F)c(F)c(F)c(F)c1F", "R": "pentafluorophenyl"}, "equation": "R–SH → RS* + H*", "notation": "* marks what is on the face, and a negative energy is downhill from the clean face and the gas. The H* is on one of the face's anions. A tilt is from the face's normal, and the thickness runs from the clean face's highest atom to each molecule's highest, both other than H, and is averaged over the cell's molecules. The change of work function is that of the vacuum level over the face, against that under the slab. It leaves out band bending.", "layers": [{"molecules_per_nm²": 3.98, "area_per_molecule_Å²": 25.1, "molecules_in_the_cell": 2, "k_points": "2×3", "energy_of_the_equation_per_molecule_eV": {"rev-vdW-DF2": -2.13, "r²SCAN+rVV10": -2.41, "optB88-vdW": -2.4, "BEEF-vdW": -1.95}, "energy_per_area_in_rev-vdW-DF2_eV_per_nm²": -8.5, "change_of_work_function_eV": {"rev-vdW-DF2": 0.87, "r²SCAN+rVV10": 0.9, "optB88-vdW": 0.89, "BEEF-vdW": 1.03}, "tilt_of_each_tail_degrees": [33, 22], "thickness_Å": 7.0, "each_molecule's_bonds_to_the_face_Å": ["S–Zn 2.31", "S–Zn 2.36, S–Zn 2.44"], "packings_relaxed_with_the_potential": 348, "DFT's_other_packings_above_it_eV_per_molecule": [0.04, 0.13]}, {"molecules_per_nm²": 2.98, "area_per_molecule_Å²": 33.5, "molecules_in_the_cell": 1, "k_points": "3×3", "energy_of_the_equation_per_molecule_eV": {"rev-vdW-DF2": -2.25, "r²SCAN+rVV10": -2.53, "optB88-vdW": -2.49, "BEEF-vdW": -2.09}, "energy_per_area_in_rev-vdW-DF2_eV_per_nm²": -6.7, "change_of_work_function_eV": {"rev-vdW-DF2": 0.26, "r²SCAN+rVV10": 0.3, "optB88-vdW": 0.28, "BEEF-vdW": 0.38}, "tilt_of_each_tail_degrees": [43], "thickness_Å": 6.1, "each_molecule's_bonds_to_the_face_Å": ["S–Zn 2.40, S–Zn 2.44"], "packings_relaxed_with_the_potential": 160, "DFT's_other_packings_above_it_eV_per_molecule": [0.05, 0.09]}, {"molecules_per_nm²": 2.39, "area_per_molecule_Å²": 41.9, "molecules_in_the_cell": 2, "k_points": "2×2", "energy_of_the_equation_per_molecule_eV": {"rev-vdW-DF2": -2.24, "r²SCAN+rVV10": -2.5, "optB88-vdW": -2.47, "BEEF-vdW": -2.09}, "energy_per_area_in_rev-vdW-DF2_eV_per_nm²": -5.3, "change_of_work_function_eV": {"rev-vdW-DF2": 0.26, "r²SCAN+rVV10": 0.3, "optB88-vdW": 0.26, "BEEF-vdW": 0.35}, "tilt_of_each_tail_degrees": [52, 52], "thickness_Å": 5.4, "each_molecule's_bonds_to_the_face_Å": ["S–Zn 2.37, S–Zn 2.47", "S–Zn 2.43, S–Zn 2.44"], "packings_relaxed_with_the_potential": 351, "DFT's_other_packings_above_it_eV_per_molecule": [0.01, 0.07]}], "between_the_densities": {"molecules_per_nm²_with_the_lowest_energy_per_molecule": {"rev-vdW-DF2": 2.98, "r²SCAN+rVV10": 2.98, "optB88-vdW": 2.98, "BEEF-vdW": 2.98}, "one_density_is_within_0.05_eV_of_the_lowest_in_every_method": true, "energy_of_each_added_molecule_eV": {"from 2.39 to 2.98 per nm²": {"rev-vdW-DF2": -2.3, "r²SCAN+rVV10": -2.6, "optB88-vdW": -2.6, "BEEF-vdW": -2.1}, "from 2.98 to 3.98 per nm²": {"rev-vdW-DF2": -1.8, "r²SCAN+rVV10": -2.1, "optB88-vdW": -2.1, "BEEF-vdW": -1.5}}, "note": "An added molecule's energy is a small difference between two layers, which magnifies their errors several times."}, "structure_of_one_layer": {"molecules_per_nm²": 3.98, "cell_Å": [[-6.451, 5.196, 0.0], [-3.226, -5.196, 0.0], [0.0, 0.0, 36.0]], "atoms_Å": ["Zn -8.07 0.16 1.34 held", "O -4.84 1.97 1.00 held", "Zn -3.23 2.58 1.82 held", "O -6.46 -0.66 1.96 held", "Zn -6.45 5.18 3.88 held", "O -6.45 1.94 3.77 held", "Zn -4.84 2.56 4.68 held", "O -8.06 -0.67 4.76 held", "Zn -8.06 -0.02 6.64", "O -4.86 1.97 6.60", "Zn -6.45 2.55 7.65", "O -6.43 4.53 7.60", "Zn -6.42 0.01 9.49", "O -6.43 1.97 9.62", "Zn -4.76 2.50 10.52", "O -8.06 -0.67 10.45", "Zn -4.84 0.16 1.34 held", "O -4.84 -3.22 1.00 held", "Zn -3.23 -2.62 1.82 held", "O -3.23 -0.66 1.96 held", "Zn -6.45 -0.02 3.88 held", "O -3.22 1.94 3.77 held", "Zn -4.84 -2.64 4.68 held", "O -4.84 -0.67 4.76 held", "Zn -4.84 -0.01 6.64", "O -4.84 -3.27 6.57", "Zn -3.22 2.56 7.54", "O -6.44 -0.63 7.64", "Zn -3.15 -0.07 9.44", "O -3.23 1.92 9.38", "Zn -4.86 -2.85 10.61", "O -4.82 -0.76 10.46", "Zn -1.62 0.16 1.34 held", "O -8.07 1.97 1.00 held", "Zn -6.45 2.58 1.82 held", "O -6.46 4.54 1.96 held", "Zn -3.23 -0.02 3.88 held", "O -3.22 -3.26 3.77 held", "Zn -8.06 2.56 4.68 held", "O -1.61 -0.67 4.76 held", "Zn -1.61 -0.05 6.65", "O -8.05 1.96 6.62", "Zn -3.24 -2.66 7.59", "O -3.25 -0.68 7.56", "Zn -6.53 5.17 9.47", "O -3.27 -3.24 9.48", "Zn -1.67 -2.55 10.59", "O -1.61 -0.65 10.41", "S -2.62 -3.59 12.42", "C -2.09 -2.73 13.85", "C -2.86 -2.79 15.02", "F -4.02 -3.49 15.02", "C -2.50 -2.14 16.20", "F -3.31 -2.21 17.29", "C -1.33 -1.39 16.25", "F -0.97 -0.73 17.36", "C -0.54 -1.32 15.10", "F 0.60 -0.59 15.14", "C -0.91 -1.98 13.94", "F -0.06 -1.91 12.87", "S -3.35 1.69 12.23", "C -3.39 2.45 13.81", "C -3.19 3.81 14.05", "F -3.05 4.68 13.01", "C -3.16 4.34 15.34", "F -3.07 5.67 15.53", "C -3.33 3.50 16.44", "F -3.34 4.01 17.68", "C -3.54 2.13 16.23", "F -3.68 1.30 17.29", "C -3.56 1.63 14.94", "F -3.67 0.29 14.78", "H -4.75 -0.39 11.37", "H -8.11 -0.27 11.36"]}, "run_times": ["rev-vdW-DF2 relaxation of a molecule in VASP, with the learned potential PET-MAD-S choosing the steps (13 atoms): 239 s on 32 vCPUs (AMD EPYC).", "single points of a molecule in VASP, in rev-vdW-DF2, optB88-vdW, BEEF-vdW (13 atoms): 351 s on 32 vCPUs (AMD EPYC).", "single points of a molecule in VASP, in r²SCAN+rVV10 (13 atoms): 213 s on 32 vCPUs (AMD EPYC).", "search over packings with the learned potential PET-MAD-S and D3, 12 runs (66 to 106 atoms): 273 to 722 s each on 32 vCPUs (AMD EPYC, Intel Xeon).", "rev-vdW-DF2 relaxation in VASP, with the learned potential PET-MAD-S choosing the steps, 9 runs (74 to 106 atoms): 492 to 2,547 s each on 32 vCPUs (AMD EPYC, Intel Xeon).", "rev-vdW-DF2 relaxation in VASP, with the learned potential PET-MAD-S choosing the steps, 9 runs (32 to 48 atoms): 419 to 1,682 s each on 16 vCPUs (AMD EPYC, Intel Xeon).", "single points in VASP, in rev-vdW-DF2, optB88-vdW, BEEF-vdW, 3 runs (74 to 106 atoms): 954 to 1,796 s each on 32 vCPUs (AMD EPYC).", "single points in VASP, in r²SCAN+rVV10, 6 runs (32 to 106 atoms): 328 to 3,742 s each on 32 vCPUs (AMD EPYC, Intel Xeon).", "single points in VASP, in rev-vdW-DF2, with spin, 2 runs (74 to 106 atoms): 526 to 1,071 s each on 32 vCPUs (AMD EPYC).", "single points in VASP, in rev-vdW-DF2, optB88-vdW, BEEF-vdW, 3 runs (32 to 48 atoms): 475 to 1,126 s each on 16 vCPUs (AMD EPYC).", "search over packings with the learned potential PET-MAD-S and D3, 6 runs (41 to 45 atoms): 93 to 196 s each on 16 vCPUs (AMD EPYC, Intel Xeon).", "single points in VASP, in rev-vdW-DF2, with spin (45 atoms): 637 s on 16 vCPUs (AMD EPYC)."]}